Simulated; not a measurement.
{"formula": "Sr4Mg3F14", "space_group": "P-62m", "property": "lattice thermal conductivity", "of": {"temperature_K": 300}, "method": {"name": "harmonic phonons by finite displacements in r²SCAN", "program": "Our DFT code for the forces and phonopy 4.13 for the interpolation, with our own scripts for the force constants and sums", "known_error": "In our tests of r²SCAN, 11 of 136 crystals with a measured structure had an imaginary mode, and in 7 crystals whose lowest mode was at 20i to 73i cm⁻¹, VASP's lay within 9 cm⁻¹ of it."}, "notes": ["The remaining notes are on the crystal's structure and ground state.", "The gap of a halide in r²SCAN is typically 25 to 35% too narrow, by our tests."], "caution": "Some of these results are doubtful; see the notes after them.", "structure": {"cell": {"a": 6.674, "c": 7.169}, "sites": [["Sr", "2c", "1/3", "2/3", 0], ["Sr", "2e", 0, 0, 0.2377], ["Mg", "3g", 0.4619, 0, 0.5], ["F", "2d", "1/3", "2/3", 0.5], ["F", "3f", 0.7345, 0, 0], ["F", "3g", 0.7571, 0, 0.5], ["F", "6i", 0.3928, 0, 0.2369]], "relaxed_in": "r²SCAN", "starting_structure": "a guess, made by putting other elements into another crystal's structure, and relaxing or resizing it with learned potentials"}, "values": {"conductivity_W_per_m_K": null}, "ground_state": {"method": "r²SCAN", "program": "our DFT code", "energy_above_hull_meV_per_atom": 25, "magnetic_order": "none"}, "notes_on_the_results": {"notes": ["No conductivity was calculated, since the Boltzmann equation needs every phonon to be real.", "There are imaginary modes at 1 of the 5 wavevectors that were calculated. The lowest calculated mode is 88i cm⁻¹ at K. It has 81% of its kinetic energy on F and 18% on Mg, and moves the atoms mostly perpendicular to c. F moves furthest. So the crystal would distort at 0 K, unless zero-point motion prevents it. Heat can make such a structure stable, which harmonic phonons can't show."]}, "run_times": {"this_property": ["Our DFT code, r²SCAN single point, 17 runs (21 atoms, 48 k-points): 17 to 27 s each on 4 vCPUs (AMD EPYC), summing to 5.8 min.", "Our DFT code, r²SCAN single point, 61 runs: from 10 s (42 atoms, 24 k-points) to 30 s (63 atoms, 16 k-points) on 16 vCPUs (AMD EPYC), summing to 18 min.", "Our DFT code, r²SCAN DFPT permittivity and Born charges with their ground state (21 atoms, 4×4×4 k-mesh, further k-points of its own for the field's response): 14 s on 16 vCPUs (AMD EPYC).", "phonopy, phonon spectrum and thermal properties from given force constants (21 atoms): 5 s on 4 vCPUs (AMD EPYC).", "phonopy, phonon density of states from given force constants (21 atoms): 3 s on 4 vCPUs (AMD EPYC).", "Together these used 5.2 vCPU-hours."]}}